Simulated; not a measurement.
{"material": "Pm-3m ErMg(110) on P3₁21 Te(10-10)", "family": "metals on semiconductors and insulators", "design": {"substrate": "Te", "film": "ErMg", "fit": 1}, "method": "One abrupt interface between two stoichiometric slabs in vacuum, at 0 K, with the film strained to the substrate. Indices are on the axes of each space group's standard setting. Each crystal was relaxed beforehand in r²SCAN+rVV10 in VASP. The learned potential PET-MAD ranked its faces and endings, and with D3 chose the arrangement, and but for magnetic metals and some other magnets set the film's thinning and inner displacements and each slab's far face, which DFT holds as they are. r²SCAN+rVV10 in our DFT code (PAW, 480 eV, dipole correction) relaxed up to 6 Å on each side of the interface, and the same atoms of each slab alone, for up to three pairs of endings. The values are those of the pair with the highest work of separation less the cost of its two cuts, which is the potential's less what the bare slabs gain in DFT. Band edges are those of the unstrained bulk crystals in HSE06, plus any spin–orbit shift from r²SCAN in VASP, lined up by the atoms' potentials in each slab's middle, and followed to the interface along any field there.", "check_against_measurements": {"summary": "The barriers were compared with published measurements on 249 pairs, whatever face was measured and with a pair's two barriers related by its measured gap, and were 0.45 eV off for electrons and 0.53 for holes (root mean square), with the largest misses on wide gaps. Their differences between two substrates under one metal beat predicting none, though for electrons only narrowly without the gaps of over 5 eV, but those between two metals on one substrate didn't: they were 0.44 eV off against 0.38, though 70% of those measured at 0.2 eV or more had the right sign. The works were compared with those of 62 pairs, mostly from liquid drops on ceramics or glass and then raised by 28% (the median by which the solid metals' calculated surface energies exceed their liquids' measured surface tensions), and were 0.76 J/m² too high on average, most of all on nitrides, SiC and diamond, and their differences were worse than predicting none (1.04 against 0.54 J/m²). The dipole is unchecked. Where two metals' barriers were calculated to differ by 0.65 eV or more, the measured difference was typically a third of that, so a ranking of metals is the calculation's, and may not hold in real contacts. The 25 electron barriers that were calculated at 0.6 eV or less, with 1.5 eV or more for holes, were 0.5 eV too low on average. About a fifth of the library was added after this comparison: most of its magnets, ordered alloys and semimetals, every crystal of over 24 atoms, and those with Pr, Nd or a noble gas. Eleven electron barriers with those metals, seven of them Cr's, were then 0.77 eV off, or 0.43 without Cr on BN, which was 2.2 eV too low. Three more were stopped unfinished.", "properties": {"electron barrier": {"bar": "missed, with an error in a change of substrate of 0.63 eV, against a bar of 0.40 and 1.31 for predicting no change", "least_change_taken_as_resolved": "0.65 eV"}, "hole barrier": {"bar": "missed, with an error in a change of substrate of 0.80 eV, against a bar of 0.40 and 1.71 for predicting no change", "least_change_taken_as_resolved": "0.8 eV"}}, "failed": {"a barrier's change between two metals on one substrate": "an error of 0.44 eV, against a bar of 0.40 and 0.38 for predicting no change", "work of separation": "an error in a change of 1.04 J/m², against a bar of 0.45 and 0.54 for predicting no change"}}, "known_limit": "Against measurements of liquid metals on crystals with a gap, this method's works of separation did worse than predicting no change. They are those of ideal, clean faces, and can be many times the measured ones, above all on diamond, SiC and nitrides. Where our DFT code holds a lanthanide's 4f shell in the core, it uses pslibrary's PAW files with an added f projector. That projector was set by agreement with VASP, so a repeat in VASP isn't wholly independent.", "warnings": ["The 4f electrons of Er are held in the core, as for a trivalent atom, by pslibrary's PAW files with an added f projector that was set by agreement with VASP.", "Nothing tests how far the two crystals would react in time, or whether this interface could be grown. Other faces, endings or oxygen contents can give very different values."], "caution": "Some of these results are doubtful; see the notes after them.", "substrate": {"formula": "Te", "space_group": "P3_121", "lattice_lengths_A": [4.467, 4.467, 5.95], "face": "(10-10)", "cells_in_the_ending": 1, "outer_planes_before_relaxing": "Te, Te at 1.0 Å, Te at 2.1 Å", "hse06_gap_eV": 0.41, "r2scan_rvv10_gap_without_spin_orbit_coupling_eV": 0.34, "spin_orbit_coupling_included": true, "bare_ionisation_energy_eV": 4.7, "bare_electron_affinity_eV": 4.29}, "film": {"formula": "ErMg", "space_group": "Pm-3m", "lattice_lengths_A": [3.749, 3.749, 3.749], "face": "(110)", "cells_in_the_ending": 1, "outer_planes_before_relaxing": "ErMg, ErMg at 2.7 Å", "on_the_relaxed_bare_face": "each element's outermost atom lies at a depth of 0.0 Å for Mg and 0.4 Å for Er", "note": "The lattice lengths are the unstrained crystal's, and the bare levels the strained film's.", "bare_work_function_eV": 3.82}, "fit": "4 cells of ErMg(110) on 3 of Te(10-10), with [001] along [1-21-3], in 79.7 Å² and 94 atoms; the film is strained by +3.2% and −2.8% in the plane and +0.3% along its normal", "values": {"electron_barrier_eV": 0.45, "hole_barrier_eV": -0.04, "work_of_separation_J_per_m2": 2.42, "shortest_distance_across_A": 2.7, "interface_dipole_eV": -0.92}, "standard_errors": {"electron_barrier_eV": 0.2, "hole_barrier_eV": 0.2, "interface_dipole_eV": 0.2}, "definitions": {"electron_barrier_eV": "The substrate's conduction edge less the Fermi level.", "hole_barrier_eV": "The Fermi level less the substrate's valence edge.", "work_of_separation_J_per_m2": "The energy to part the interface into two relaxed slabs, with the film still strained.", "shortest_distance_across_A": "The shortest distance between an atom of the substrate and one of the film.", "interface_dipole_eV": "How far joining raises the film's levels against the substrate's, from where a common vacuum level puts them.", "standard_errors": "Rough allowances for tied endings, a field in a slab, charge in r²SCAN's bands or a semimetal's gap on the k-mesh. They aren't statistical, and leave out the method's own error."}, "search": ["the learned potential PET-MAD, with D3's dispersion, relaxed 32 placings, and has a work of separation of 2.45 J/m² for this one", "Te ends, before relaxing and in one cell of its face, in Te, Te at 1.0 Å, Te at 2.1 Å", "ErMg ends, before relaxing and in one cell of its face, in ErMg, ErMg at 2.7 Å", "the potential has no spin, and was given Y in place of Er"], "other_endings": [], "bonding": "shortest distance across 2.70 Å (Mg–Te, the film's atom first); contacts within 1.17 times their covalent radii and 0.7 Å of both atoms' shortest: Mg–Te 10.0 per nm² at 2.70–2.95 Å, Er–Te 15.1 per nm² at 2.83–2.99 Å", "structure": {"cell_A": [[4.467, 5.95, 0.0], [-8.933, 5.95, 0.0], [0.0, 0.0, 48.0]], "symbols": "Te Te Te Te Te Te Te Te Te Te Te Te Te Te Te Te Te Te Te Te Te Te Te Te Te Te Te Te Te Te Te Te Te Te Te Te Te Te Te Te Te Te Te Te Te Te Te Te Te Te Te Te Te Te Er Mg Er Mg Er Mg Er Mg Er Mg Er Mg Er Mg Er Mg Er Mg Er Mg Er Mg Er Mg Er Mg Er Mg Er Mg Er Mg Er Mg Er Mg Er Mg Er Mg", "substrate_atoms": 54, "positions_from_the_learned_potential_A": [[-1.72, 5.84, 6.65], [-3.4, 7.85, 7.56], [-1.65, 9.83, 8.67], [-3.89, 5.94, 10.57], [-1.18, 7.93, 11.58], [-3.87, 9.92, 12.61], [-1.64, 5.95, 14.43], [-3.42, 7.93, 15.45], [-1.64, 9.92, 16.48], [-3.87, 5.95, 18.29], [-1.18, 7.93, 19.32], [-3.87, 9.92, 20.35], [-1.64, 5.95, 22.16], [-3.42, 7.93, 23.19], [-5.64, 4.52, 24.46], [-4.32, 6.8, 25.52], [-1.43, 7.15, 28.25], [-4.4, 9.17, 28.13], [-6.18, 5.84, 6.65], [1.07, 1.9, 7.56], [2.82, 3.88, 8.67], [-8.36, 5.94, 10.57], [-5.65, 7.93, 11.58], [0.59, 3.97, 12.61], [-6.11, 5.95, 14.43], [1.05, 1.98, 15.45], [2.83, 3.97, 16.48], [-8.34, 5.95, 18.29], [-5.65, 7.93, 19.32], [0.59, 3.97, 20.35], [-6.11, 5.95, 22.16], [1.05, 1.98, 23.19], [3.28, 4.55, 24.49], [0.18, 0.87, 25.51], [-6.56, 6.03, 28.2], [0.47, 3.63, 28.59], [2.75, 5.84, 6.65], [1.07, 7.85, 7.56], [-1.65, 3.88, 8.67], [0.57, 5.94, 10.57], [-1.18, 1.98, 11.58], [-3.87, 3.97, 12.61], [2.83, 5.95, 14.43], [1.05, 7.93, 15.45], [-1.64, 3.97, 16.48], [0.59, 5.95, 18.29], [-1.18, 1.98, 19.32], [-3.87, 3.97, 20.35], [2.83, 5.95, 22.16], [1.05, 7.93, 23.19], [-1.17, 4.62, 24.53], [0.23, 6.88, 25.57], [2.71, 6.6, 29.15], [-3.56, 4.02, 28.11], [0.5, 8.06, 41.16], [-0.62, 2.11, 41.35], [2.72, 6.58, 38.64], [-2.86, 3.6, 38.53], [0.49, 8.07, 35.89], [-0.63, 2.12, 35.89], [2.72, 6.58, 33.24], [-2.77, 3.62, 33.05], [0.44, 8.09, 30.31], [-0.44, 2.28, 30.88], [-3.97, 11.04, 41.16], [-5.08, 5.09, 41.35], [-1.74, 9.55, 38.64], [-7.32, 6.58, 38.53], [-3.98, 11.04, 35.89], [-5.1, 5.09, 35.89], [-1.74, 9.54, 33.17], [-7.33, 6.63, 33.04], [-3.93, 11.06, 30.29], [-5.01, 5.17, 30.37], [-1.74, 5.09, 41.16], [1.62, 5.09, 41.35], [0.49, 3.6, 38.64], [-0.62, 6.58, 38.53], [-1.75, 5.09, 35.89], [1.6, 5.09, 35.89], [0.51, 3.59, 33.47], [-0.64, 6.5, 33.03], [-1.75, 5.02, 30.12], [1.4, 4.95, 30.88], [-6.2, 8.06, 41.16], [-2.85, 8.06, 41.35], [-3.98, 6.58, 38.64], [-5.09, 9.55, 38.53], [-6.21, 8.07, 35.89], [-2.86, 8.07, 35.89], [-3.99, 6.57, 33.16], [-5.15, 9.54, 33.03], [-6.24, 8.16, 30.1], [-2.98, 8.01, 30.41]], "relaxed_positions_A": [[-1.72, 5.84, 6.65], [-3.4, 7.85, 7.56], [-1.65, 9.83, 8.67], [-3.89, 5.94, 10.57], [-1.18, 7.93, 11.58], [-3.87, 9.92, 12.61], [-1.64, 5.95, 14.43], [-3.42, 7.93, 15.45], [-1.64, 9.92, 16.48], [-3.87, 5.95, 18.29], [-1.18, 7.93, 19.32], [-3.87, 9.92, 20.35], [-1.64, 5.95, 22.16], [-3.42, 7.93, 23.19], [-5.75, 4.41, 24.37], [-4.13, 6.64, 25.45], [-1.45, 7.28, 28.2], [-4.49, 9.17, 28.11], [-6.18, 5.84, 6.65], [1.07, 1.9, 7.56], [2.82, 3.88, 8.67], [-8.36, 5.94, 10.57], [-5.65, 7.93, 11.58], [0.59, 3.97, 12.61], [-6.11, 5.95, 14.43], [1.05, 1.98, 15.45], [2.83, 3.97, 16.48], [-8.34, 5.95, 18.29], [-5.65, 7.93, 19.32], [0.59, 3.97, 20.35], [-6.11, 5.95, 22.16], [1.05, 1.98, 23.19], [3.15, 4.41, 24.37], [0.31, 0.75, 25.46], [-6.53, 6.01, 28.16], [0.49, 3.66, 28.59], [2.75, 5.84, 6.65], [1.07, 7.85, 7.56], [-1.65, 3.88, 8.67], [0.57, 5.94, 10.57], [-1.18, 1.98, 11.58], [-3.87, 3.97, 12.61], [2.83, 5.95, 14.43], [1.05, 7.93, 15.45], [-1.64, 3.97, 16.48], [0.59, 5.95, 18.29], [-1.18, 1.98, 19.32], [-3.87, 3.97, 20.35], [2.83, 5.95, 22.16], [1.05, 7.93, 23.19], [-1.29, 4.44, 24.38], [0.37, 6.71, 25.48], [2.71, 6.64, 28.87], [-3.5, 4.11, 28.06], [0.51, 8.09, 41.01], [-0.6, 2.15, 41.21], [2.74, 6.61, 38.5], [-2.84, 3.64, 38.39], [0.5, 8.1, 35.74], [-0.62, 2.15, 35.74], [2.73, 6.62, 33.14], [-2.79, 3.65, 32.91], [0.5, 8.13, 30.13], [-0.55, 2.26, 30.72], [-3.96, 11.07, 41.01], [-5.07, 5.12, 41.21], [-1.73, 9.59, 38.5], [-7.31, 6.61, 38.39], [-3.97, 11.08, 35.74], [-5.08, 5.13, 35.74], [-1.73, 9.59, 33.11], [-7.34, 6.65, 32.92], [-3.99, 11.12, 30.12], [-4.99, 5.2, 30.36], [-1.72, 5.12, 41.01], [1.63, 5.12, 41.21], [0.51, 3.63, 38.5], [-0.61, 6.61, 38.39], [-1.73, 5.13, 35.74], [1.62, 5.13, 35.74], [0.5, 3.64, 33.29], [-0.6, 6.58, 32.91], [-1.69, 5.11, 30.01], [1.52, 5.06, 30.71], [-6.19, 8.09, 41.01], [-2.83, 8.1, 41.21], [-3.96, 6.61, 38.5], [-5.07, 9.59, 38.39], [-6.2, 8.1, 35.74], [-2.85, 8.1, 35.74], [-3.97, 6.62, 33.13], [-5.13, 9.59, 32.91], [-6.29, 8.14, 30.04], [-2.99, 8.07, 30.38]], "largest_force_eV_per_A": 0.044}, "notes_on_the_results": {"warnings": ["The Fermi level has reached r²SCAN's own valence band, whose carriers hold it back, so the barriers are less sure. The edges are read just behind the relaxed atoms.", "A negative barrier's size isn't reliable, since the edges were corrected after the charge had settled, and the k-mesh misses the band's extremum. It means that there is little or no barrier, and that the other is about the gap.", "The joined cell has rearranged, moving an atom of Te in Te by 2.4 Å, and another search could end elsewhere.", "The crystals have begun to react or mix, and the values include that. These atoms have lost at least half of their shortest bonds to their own crystal, and are bonded to the other: 2 Te of Te (from Te to Mg)."]}, "run_times": ["structure search with the learned potential PET-MAD and D3 (94 atoms): 131 s on 16 vCPUs (Intel Xeon).", "r²SCAN+rVV10 potentials and edges of a bulk crystal in our DFT code (3 atoms): 4 s on 16 vCPUs (AMD EPYC).", "HSE06 band edges of a bulk crystal in our DFT code (3 atoms): 7 s on 16 vCPUs (AMD EPYC).", "r²SCAN+rVV10 relaxation of a slab in our DFT code, 3 runs (40 to 94 atoms): 53 to 534 s each on 16 vCPUs (AMD EPYC, Intel Xeon).", "r²SCAN+rVV10 single point of a slab in our DFT code, 3 runs (40 to 94 atoms): 77 to 1,074 s each on 16 vCPUs (Intel Xeon)."]}